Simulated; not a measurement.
{"formula": "Cm2GeBr2", "space_group": "P-3m1", "property": "magnetic ground state among collinear orders", "method": {"name": "r²SCAN+rVV10", "program": "dft", "known_error": "On compounds of Ce, Yb and the actinides in our tests, it told rightly whether a magnet has a net moment or is an antiferromagnet in 29 of 41, and gave moments to 30 of 43 that have no magnetic order."}, "notes": ["The moments are spins alone, and a site's is that within a sphere whose radius is about 0.4 of its atom's shortest bond.", "The values with spin–orbit coupling rest on a further run, with no atom moved and the spins started along c. All the others leave it out.", "Nearly all the compounds of Cm from which the hull is built are copies of like elements' compounds, so a missing competing phase is likelier than usual."], "caution": "Some of these results are doubtful; see the notes after them.", "values": {"magnetic_order": "antiferromagnetic", "kind_of_order_is_decided_in_this_method": true, "net_moment_μB_per_formula_unit": 0.0, "site_moments_μB": {"Cm": [6.8, -6.8]}, "with_spin_orbit": {"sizes_of_spin_moments_μB": {"Cm": 6.64}}, "without_it_on_the_same_k_points": {"sizes_of_spin_moments_μB": {"Cm": 6.8}}, "list_of_orders": [{"order": "the ground state's order (spins opposed in 1/3 of the Cm–Cm pairs at 4.06 Å and 1/3 at 7.01 Å)", "energy_meV_per_magnetic_atom": -5.6}, {"order": "spins opposed in 1/3 of the Cm–Cm pairs at 4.06 Å and 2/3 at 7.01 Å", "energy_meV_per_magnetic_atom": -5.6}, {"order": "spins opposed in all of the Cm–Cm pairs at 4.06 Å and none at 7.01 Å", "energy_meV_per_magnetic_atom": -2.2}, {"order": "spins opposed in all of the Cm–Cm pairs at 4.06 Å and all at 7.01 Å", "energy_meV_per_magnetic_atom": -1.2}, {"order": "parallel spins", "energy_meV_per_magnetic_atom": 0}]}, "structure": {"cell": {"a": 4.222, "c": 9.825}, "sites": [["Cm", "2d", "1/3", "2/3", 0.1654], ["Ge", "1a", 0, 0, 0], ["Br", "2d", "1/3", "2/3", 0.6552]], "relaxed_in": "r²SCAN+rVV10", "starting_structure": "a guess, made by putting other elements into another crystal's structure, with its cell estimated from like compounds, by learned potentials and a fit to DFT's volumes"}, "ground_state": {"method": "r²SCAN+rVV10", "program": "dft", "energy_above_hull_meV_per_atom": 0}, "notes_on_the_results": {"notes": ["By their coarse meshes of k-points, the list's energies can be several meV off.", "Spins are opposed in 1/3 of the Cm–Cm pairs at 4.06 Å and in 2/3 at 4.22 Å. The spins form (100) layers 1.2 to 2.4 Å apart, two up and two down.", "This is the lowest state found from eight collinear starts. The list's distances and energies, per Cm, are from rougher runs with fewer k-points, on the structure relaxed from parallel spins. With the two compared states relaxed and with the full k-points, this state lies 4.4 meV per Cm below parallel spins. The list leaves out further states, from +0.2 up. In the list, the state at 0 is a metal.", "In r²SCAN+rVV10, a gap as narrow as this crystal's is often half the real one, or less."]}}